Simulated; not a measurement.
{"title": "Ordered monolayers of R–COOH (R = phenyl) on bare Pd(111)", "method": "Plane-wave PAW DFT in VASP 6.6.1, at 0 K with no vibrations. rev-vdW-DF2 relaxed the structures, and r²SCAN+rVV10, optB88-vdW and BEEF-vdW are single points on those. The three vdW-DFs use VASP's recommended PAW datasets at 500 eV, and r²SCAN+rVV10 harder ones at 600 eV. The single points have real-space projectors, a dipole correction and on a metal a finer mesh of k-points than the relaxations. Smearing is Gaussian, of 0.15 eV on a metal and otherwise 0.03, and energies are extrapolated to none. At each density, rigid molecules with extended chains were packed from random starts, the learned potential PET-MAD-S with D3 relaxed and varied the best of those, and DFT relaxed the lowest few. The free molecule is the lowest of up to four conformers, with its chain extended. A further search started with a ring lying flat on the face, and kept only layers whose every molecule is bound to it.", "known_errors": "This kind of calculation missed our marks against measured monolayers, each of which was compared at its measured density, or else at the one with the lowest energy per molecule. For 33 layers the change of work function was off by 0.5 to 0.6 eV (69 to 87%, by the functional), mostly too negative, which is about as poor as guessing one value. Only 8 of those were measured from a clean face, and there rev-vdW-DF2 was off by 0.4 eV (56%). The tilts of 22 were off by 23° (109%), mostly too large. The thicknesses of 13 were off by 18%, and the densities of 18 by 19%, both mostly too small. The energies are unchecked. A second, harder search of 55 random layers found a packing over 0.1 eV lower for 3 of them, by up to 0.3 eV (16%). It moved their changes of work function, which depend strongly on the packing, by about 0.14 eV (12%) on average, and by up to 1.6 eV. Finer k-points moved 16 layers' energies by at most 0.02 eV (0.3% on average). The layer is a perfect crystal with at most three molecules in its cell, on a flat face. So small a cell can space the heads unevenly, which overstates a layer's crowding. A real layer has disordered chains, domains and pinholes, and may rebuild the face, as thiolates do on Cu, Ag and Au by binding adatoms. The search started from the stated form of the head, with acidic protons free to move, so another form may be lower. No barrier to forming the layer, or to its falling apart, was calculated. The energies leave out the entropy that a gas loses on binding, and any solvent, so they don't by themselves say which density forms. ", "face": {"name": "bare Pd(111)", "made": "The slab was cut from the bulk crystal, with 4 atomic layers. The lowest 2 are held at the bulk's places. It keeps the lattice constants of r²SCAN+rVV10, and was relaxed again in each layer's own cell.", "caveat": "r²SCAN+rVV10 makes this slab magnetic, which is probably an artefact of the functional, and an adsorbate that quenches its moments pays for that. The values here are with no spin."}, "molecule": {"formula": "C₇H₆O₂", "smiles": "OC(=O)c1ccccc1", "R": "phenyl"}, "equation": "R–COOH → RCOO* + ½ H₂", "notation": "* marks what is on the face, and a negative energy is downhill from the clean face and the gas. A tilt is from the face's normal, and the thickness runs from the clean face's highest atom to each molecule's highest, both other than H, and is averaged over the cell's molecules. The change of work function is that of the vacuum level over the face, against that under the slab.", "layers": [{"molecules_per_nm²": 5.09, "area_per_molecule_Å²": 19.7, "molecules_in_the_cell": 2, "k_points": "5×9", "energy_of_the_equation_per_molecule_eV": {"rev-vdW-DF2": -0.65, "r²SCAN+rVV10": -0.86, "optB88-vdW": -0.88, "BEEF-vdW": -0.15}, "energy_per_area_in_rev-vdW-DF2_eV_per_nm²": -3.3, "change_of_work_function_eV": {"rev-vdW-DF2": -1.64, "r²SCAN+rVV10": -1.56, "optB88-vdW": -1.6, "BEEF-vdW": -1.43}, "work_function_of_the_clean_slab_eV": {"rev-vdW-DF2": 5.59, "r²SCAN+rVV10": 5.35, "optB88-vdW": 5.59, "BEEF-vdW": 5.48}, "tilt_of_each_tail_degrees": [3, 5], "thickness_Å": 6.9, "each_molecule's_bonds_to_the_face_Å": ["O–Pd 2.09, O–Pd 2.09", "O–Pd 2.09, O–Pd 2.10"], "packings_relaxed_with_the_potential": 80, "DFT's_other_packings_above_it_eV_per_molecule": [0.04, 0.04], "doubts": ["Some of these results are doubtful; see the notes after them."], "notes_on_the_results": {"doubts": ["A run with spin in rev-vdW-DF2, on the relaxations' k-points, kept 0.5 μB a cell, which the values leave out."]}}, {"molecules_per_nm²": 4.36, "area_per_molecule_Å²": 22.9, "molecules_in_the_cell": 2, "k_points": "7×7", "energy_of_the_equation_per_molecule_eV": {"rev-vdW-DF2": -0.61, "r²SCAN+rVV10": -0.79, "optB88-vdW": -0.82, "BEEF-vdW": -0.19}, "energy_per_area_in_rev-vdW-DF2_eV_per_nm²": -2.7, "change_of_work_function_eV": {"rev-vdW-DF2": -1.57, "r²SCAN+rVV10": -1.5, "optB88-vdW": -1.52, "BEEF-vdW": -1.37}, "work_function_of_the_clean_slab_eV": {"rev-vdW-DF2": 5.57, "r²SCAN+rVV10": 5.34, "optB88-vdW": 5.58, "BEEF-vdW": 5.48}, "tilt_of_each_tail_degrees": [6, 11], "thickness_Å": 6.9, "each_molecule's_bonds_to_the_face_Å": ["O–Pd 2.09, O–Pd 2.11", "O–Pd 2.09, O–Pd 2.11"], "packings_relaxed_with_the_potential": 80, "DFT's_other_packings_above_it_eV_per_molecule": [0.01, 0.05]}, {"molecules_per_nm²": 3.81, "area_per_molecule_Å²": 26.2, "molecules_in_the_cell": 2, "k_points": "6×6", "energy_of_the_equation_per_molecule_eV": {"rev-vdW-DF2": -0.61, "r²SCAN+rVV10": -0.79, "optB88-vdW": -0.8, "BEEF-vdW": -0.26}, "energy_per_area_in_rev-vdW-DF2_eV_per_nm²": -2.3, "change_of_work_function_eV": {"rev-vdW-DF2": -1.43, "r²SCAN+rVV10": -1.36, "optB88-vdW": -1.39, "BEEF-vdW": -1.23}, "work_function_of_the_clean_slab_eV": {"rev-vdW-DF2": 5.57, "r²SCAN+rVV10": 5.35, "optB88-vdW": 5.58, "BEEF-vdW": 5.48}, "tilt_of_each_tail_degrees": [6, 9], "thickness_Å": 6.9, "each_molecule's_bonds_to_the_face_Å": ["O–Pd 2.08, O–Pd 2.09", "O–Pd 2.08, O–Pd 2.10"], "packings_relaxed_with_the_potential": 80, "DFT's_other_packings_above_it_eV_per_molecule": [0.02, 0.02, 0.11]}], "between_the_densities": {"molecules_per_nm²_with_the_lowest_energy_per_molecule": {"rev-vdW-DF2": 5.09, "r²SCAN+rVV10": 5.09, "optB88-vdW": 5.09, "BEEF-vdW": 3.81}, "one_density_is_within_0.05_eV_of_the_lowest_in_every_method": false, "energy_of_each_added_molecule_eV": {"from 3.81 to 4.36 per nm²": {"rev-vdW-DF2": -0.6, "r²SCAN+rVV10": -0.8, "optB88-vdW": -1.0, "BEEF-vdW": 0.3}, "from 4.36 to 5.09 per nm²": {"rev-vdW-DF2": -0.9, "r²SCAN+rVV10": -1.2, "optB88-vdW": -1.2, "BEEF-vdW": 0.1}}, "note": "An added molecule's energy is a small difference between two layers, which magnifies their errors several times."}, "structure_of_one_layer": {"molecules_per_nm²": 4.36, "cell_Å": [[-6.877, 2.382, 0.0], [1.375, -7.147, 0.0], [0.0, 0.0, 30.0]], "atoms_Å": ["Pd -5.50 -3.18 1.00 held", "Pd -4.13 -3.97 3.25 held", "Pd -2.75 -4.76 5.48", "Pd -1.36 -5.56 7.67", "Pd 0.00 -3.18 1.00 held", "Pd -5.50 -1.59 3.25 held", "Pd -4.13 -2.40 5.54", "Pd -2.71 -3.19 7.86", "Pd -1.38 -0.79 1.00 held", "Pd 0.00 -1.59 3.25 held", "Pd -5.49 0.01 5.49", "Pd -4.11 -0.79 7.74", "Pd -2.75 -3.18 1.00 held", "Pd -1.38 -3.97 3.25 held", "Pd 0.02 -4.75 5.47", "Pd -5.49 -3.16 7.78", "Pd -4.13 -0.79 1.00 held", "Pd -2.75 -1.59 3.25 held", "Pd -1.39 -2.37 5.56", "Pd 0.04 -3.19 7.75", "Pd -5.50 1.59 1.00 held", "Pd -4.13 0.79 3.25 held", "Pd -2.74 -0.01 5.47", "Pd -1.38 -0.81 7.83", "Pd -1.38 -5.56 1.00 held", "Pd 0.00 -6.35 3.25 held", "Pd -6.87 2.37 5.53", "Pd -5.48 1.58 7.78", "O -2.70 -3.56 9.94", "C -3.28 -4.57 10.47", "O -3.83 -5.55 9.85", "C -3.36 -4.62 11.96", "C -4.17 -5.58 12.58", "C -4.33 -5.57 13.96", "C -3.67 -4.61 14.73", "C -2.84 -3.66 14.12", "C -2.69 -3.66 12.73", "H -4.69 -6.32 11.96", "H -4.98 -6.30 14.44", "H -3.80 -4.59 15.82", "H -2.31 -2.92 14.72", "H -2.05 -2.93 12.23", "O 0.99 -5.53 9.84", "C 0.29 -6.43 10.42", "O -0.21 -7.47 9.87", "C 0.03 -6.22 11.87", "C 0.68 -5.18 12.55", "C 0.48 -5.03 13.92", "C -0.37 -5.90 14.61", "C -1.05 -6.91 13.92", "C -0.85 -7.08 12.55", "H 1.35 -4.52 12.00", "H 1.00 -4.24 14.46", "H -0.53 -5.78 15.68", "H -1.74 -7.57 14.45", "H -1.36 -7.86 11.99"]}, "run_times": ["rev-vdW-DF2 relaxation of a molecule in VASP, with the learned potential PET-MAD-S choosing the steps (15 atoms): 346 s on 32 vCPUs (AMD EPYC).", "single points of a molecule in VASP, in rev-vdW-DF2, optB88-vdW, BEEF-vdW (15 atoms): 244 s on 32 vCPUs (AMD EPYC).", "single points of a molecule in VASP, in r²SCAN+rVV10 (15 atoms): 182 s on 32 vCPUs (AMD EPYC).", "rev-vdW-DF2 relaxation of a molecule in VASP, with the learned potential PET-MAD-S choosing the steps (2 atoms): 160 s on 8 vCPUs (AMD EPYC).", "single points of a molecule in VASP, in rev-vdW-DF2, optB88-vdW, BEEF-vdW (2 atoms): 206 s on 8 vCPUs (AMD EPYC).", "single points of a molecule in VASP, in r²SCAN+rVV10 (2 atoms): 183 s on 8 vCPUs (AMD EPYC).", "search over packings with the learned potential PET-MAD-S and D3, 6 runs (52 to 60 atoms): 228 to 366 s each on 32 vCPUs (AMD EPYC, Intel Xeon).", "rev-vdW-DF2 relaxation in VASP, with the learned potential PET-MAD-S choosing the steps, 10 runs (52 to 60 atoms): 793 to 3,128 s each on 32 vCPUs (AMD EPYC, Intel Xeon).", "rev-vdW-DF2 relaxation in VASP, with the learned potential PET-MAD-S choosing the steps, 10 runs (24 to 32 atoms): 526 to 1,505 s each on 16 vCPUs (AMD EPYC, Intel Xeon).", "single points in VASP, in rev-vdW-DF2, optB88-vdW, BEEF-vdW, 7 runs (52 to 60 atoms): 1,542 to 2,949 s each on 32 vCPUs (AMD EPYC, Intel Xeon).", "single points in VASP, in rev-vdW-DF2, optB88-vdW, BEEF-vdW, 7 runs (24 to 32 atoms): 1,468 to 4,087 s each on 16 vCPUs (AMD EPYC, Intel Xeon).", "single points in VASP, in r²SCAN+rVV10, 6 runs (24 to 60 atoms): 3,370 to 7,867 s each on 32 vCPUs (AMD EPYC, Intel Xeon).", "single points in VASP, in rev-vdW-DF2, with spin, 3 runs (52 to 60 atoms): 890 to 1,470 s each on 32 vCPUs (AMD EPYC, Intel Xeon)."]}